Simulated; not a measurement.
{"property": "local vibrational modes of a defect", "host": "4H-SiC", "formula": "SiC", "defect": "P on a site of Si", "symbol": "P_Si", "charge": "+1", "space_group_of_the_host": "P6_3mc", "series": ["Local modes of an atom on a site of Si in 4H-SiC", "Local modes of P_Si in 4H-SiC, by charge", "Local modes of P_Si(+1) across hosts"], "method": "Every value is calculated by DFT, and not measured, in the plane-wave PAW program VASP 6.6.1, and is in the meta-GGA r²SCAN unless it's under another method's name. The cell has 96 sites, on the lattice of r²SCAN in our DFT code, with one mean-value k-point, a cutoff of 500 eV and the PAW files C_GW_new, P_GW and Si. Its charge has a uniform background, and its forces no correction for that. Each run began with a rough one in PBEsol, from neutral atoms, whose mismatch in charge can set off a BRMIX warning there. The form and spin that it starts from were the lowest at this charge in HSE06, in a search of many sites, shapes and spins in our DFT code, on an earlier build, in which this charge is stable for some Fermi levels. That leaves out states whose carrier spreads into the host's bands. Such a search misses a lower form in about 4% of cases. r²SCAN relaxed that start, and moved the light atom (P#1) by ±0.02 Å along three axes. The other force constants began as the perfect supercell's in r²SCAN, with guessed springs for new bonds. Those that a local mode needs were then calculated, by further moves along it, until at least 95% of it lay along calculated moves. That analysis is by our own code. To compare methods, the screened hybrid HSE06 and the GGAs PBEsol and RPBE were each set to relax the defect in that cell, and to move one light atom there along its stiffest axis. All keep that one lattice. Each method's own would change its values. There is no dispersion term, spin–orbit coupling, temperature or zero-point expansion of the lattice.", "lab_check": "For modes of heavier atoms, r²SCAN passed a check against 45 measured lines in semiconductors, with none in an oxide. It found no mode for one. Its harmonic values of the rest were 2.0% off on average and 9% at worst, and its changes between defects in one host were 8% off, with the right sign in 269 of the 270 that were over 3%. HSE06 was about 2% off, and PBEsol and RPBE 3 to 4% too low. Over both H and heavier atoms, 45 isotope shifts were 4.6% off. Most of the measured lines were read in abstracts, reviews and tables, and no mode in a gap of the host's bands was among them.", "known_error": "In 95 defects in oxides, nitrides and other crystals with wide gaps, a cell of about twice this size changed local modes by 0.5% on average and 2.6% at most, but for one that relaxed otherwise. A 2×2×2 k-mesh changed those of about 120 defects by 0.2% on average and 3% at most. Harder PAW files at 950 eV changed 115 defects' modes by 0.5% on average and 7% at most. Moving every atom changed three defects' by at most 0.2%. A mode near a band's edge can count as local in one cell and not in another, and one can be missed if it's weakly localised, above all in a gap, or if it lies mostly on a displaced neighbour. Under 1,000 cm⁻¹ HSE06's values, which come from its forces, are now and then rough. ", "definitions": "A local mode here lies outside the perfect crystal's phonon bands (over 1% above their top, or in a gap and 2.5% clear of them), and has at least 30% of its kinetic energy on the light atoms and their neighbours. The defect's other atoms may have modes of their own, which are given apart, and only where they were calculated and lie over 2% above the bands. The point group is that of the atoms within about 3 Å of the defect, to 0.05 Å. Modes that it makes degenerate are given as one, at their mean, since the cell's shape and its k-points can split them, and can lower the point group too. Wavenumbers are harmonic unless they're called anharmonic, and are for each element's commonest isotope. Whether a mode shows in infrared absorption or Raman scattering isn't calculated. A light atom's force constants and own wavenumbers are with every other atom held, along its three principal axes, and aren't lines of a spectrum. Its quartiles are those of the wavenumbers among which its kinetic energy along that axis is shared once all atoms move. Inside the host's bands these are rough, since they rest mostly on the perfect crystal's force constants, and are no sharp lines. A small v is a vacancy.", "structure_in_r²SCAN": {"shape": "One P lies on a 4-fold site of Si, with 4 C at 1.82 Å.", "point_group": "C3v", "atoms_Å": {"P#1": "0.000 0.000 0.000", "C#2": "0.000 1.714 -0.607", "C#3": "-1.486 -0.859 -0.607", "C#4": "1.487 -0.860 -0.606", "C#5": "-0.001 0.001 1.824"}, "largest_force_left_eV/Å": 0.009}, "electrons_in_r²SCAN": {"net_spin_μB": 0, "least_gap_within_one_spin_at_the_k_point_eV": 3.08, "energies_of_other_net_spins_above_it_unrelaxed_eV": {"2 μB": 3.06}}, "top_of_the_host's_phonon_bands_in_r²SCAN": "956 cm⁻¹, from the force constants of a perfect cell of 160 sites. Those lack the long-range field of the longest longitudinal optical waves, which may lie higher, or in a gap. Without that field a gap among the optical bands can also close, and a mode in it then isn't listed.", "local_modes": "In r²SCAN none was found about P#1, whose motion is shared among the host's own modes, or only weakly localised.", "light_atoms_in_r²SCAN": [{"atom": "P#1", "neighbours_Å": {"C#2": 1.818, "C#3": 1.821, "C#4": 1.821, "C#5": 1.824}, "principal_axes": [{"axis": "-0.26 -0.96 0.07", "force_constant_eV/Å²": 30.7, "own_wavenumber_cm⁻¹": 519, "quartiles_cm⁻¹": [360, 430, 590]}, {"axis": "-0.96 0.25 -0.10", "force_constant_eV/Å²": 30.4, "own_wavenumber_cm⁻¹": 517, "quartiles_cm⁻¹": [360, 440, 590]}, {"axis": "-0.08 0.10 0.99", "force_constant_eV/Å²": 30.0, "own_wavenumber_cm⁻¹": 513, "quartiles_cm⁻¹": [340, 430, 580]}]}], "own_wavenumber_of_P#1_along_its_stiffest_axis": {"by_method_cm⁻¹": {"r²SCAN": 519, "HSE06": 528, "PBEsol": 513, "RPBE": 513}, "methods'_range_as_%_of_their_mean": 3.0}, "bonds_by_method_Å": {"mean from P#1 to C#2, C#3, C#4 and C#5": {"r²SCAN": 1.821, "HSE06": 1.819, "PBEsol": 1.819, "RPBE": 1.823}}, "host_crystal": {"primitive_cell_Å": ["3.0779 0.0000 0.0000", "-1.5390 2.6655 0.0000", "0.0000 0.0000 10.0772"], "supercell_matrices": {"96 sites": [[4, 2, 0], [-2, 2, 0], [1, 2, 1]]}}, "run_times": ["r²SCAN relaxation, force constants and local modes, in VASP, in the small cell (96 atoms): 632 s on 16 vCPUs (AMD EPYC).", "HSE06 relaxation and displacements, in VASP, in the small cell (96 atoms): 451 s on 32 vCPUs (AMD EPYC).", "PBEsol relaxation and displacements, in VASP, in the small cell (96 atoms): 140 s on 16 vCPUs (AMD EPYC).", "RPBE relaxation and displacements, in VASP, in the small cell (96 atoms): 110 s on 16 vCPUs (AMD EPYC).", "r²SCAN single point at another spin, in VASP, in the small cell (96 atoms): 78 s on 16 vCPUs (AMD EPYC)."]}